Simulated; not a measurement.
{"material": "Fm-3m TiN(100) on P6₃/mmc BN(0001)", "family": "metals on semiconductors and insulators", "design": {"substrate": "BN", "film": "TiN", "fit": 1}, "method": "One abrupt interface between two stoichiometric slabs in vacuum, at 0 K, with the film strained to the substrate. Indices are on the axes of each space group's standard setting. Each crystal was relaxed beforehand in r²SCAN+rVV10 in VASP. The learned potential PET-MAD ranked its faces and endings, and with D3 chose the arrangement, and but for magnetic metals and some other magnets set the film's thinning and inner displacements and each slab's far face, which DFT holds as they are. r²SCAN+rVV10 in our DFT code (PAW, 480 eV, dipole correction) relaxed up to 6 Å on each side of the interface, and the same atoms of each slab alone, for up to three pairs of endings. The values are those of the pair with the highest work of separation less the cost of its two cuts, which is the potential's less what the bare slabs gain in DFT. Band edges are those of the unstrained bulk crystals in HSE06, plus any spin–orbit shift from r²SCAN in VASP, lined up by the atoms' potentials in each slab's middle, and followed to the interface along any field there.", "check_against_measurements": {"summary": "The barriers were compared with published measurements on 249 pairs, whatever face was measured and with a pair's two barriers related by its measured gap, and were 0.45 eV off for electrons and 0.53 for holes (root mean square), with the largest misses on wide gaps. Their differences between two substrates under one metal beat predicting none, though for electrons only narrowly without the gaps of over 5 eV, but those between two metals on one substrate didn't: they were 0.44 eV off against 0.38, though 70% of those measured at 0.2 eV or more had the right sign. The works were compared with those of 62 pairs, mostly from liquid drops on ceramics or glass and then raised by 28% (the median by which the solid metals' calculated surface energies exceed their liquids' measured surface tensions), and were 0.76 J/m² too high on average, most of all on nitrides, SiC and diamond, and their differences were worse than predicting none (1.04 against 0.54 J/m²). The dipole is unchecked. Where two metals' barriers were calculated to differ by 0.65 eV or more, the measured difference was typically a third of that, so a ranking of metals is the calculation's, and may not hold in real contacts. The 25 electron barriers that were calculated at 0.6 eV or less, with 1.5 eV or more for holes, were 0.5 eV too low on average. About a fifth of the library was added after this comparison: most of its magnets, ordered alloys and semimetals, every crystal of over 24 atoms, and those with Pr, Nd or a noble gas. Eleven electron barriers with those metals, seven of them Cr's, were then 0.77 eV off, or 0.43 without Cr on BN, which was 2.2 eV too low. Three more were stopped unfinished.", "properties": {"electron barrier": {"bar": "missed, with an error in a change of substrate of 0.63 eV, against a bar of 0.40 and 1.31 for predicting no change", "least_change_taken_as_resolved": "0.65 eV"}, "hole barrier": {"bar": "missed, with an error in a change of substrate of 0.80 eV, against a bar of 0.40 and 1.71 for predicting no change", "least_change_taken_as_resolved": "0.8 eV"}}, "failed": {"a barrier's change between two metals on one substrate": "an error of 0.44 eV, against a bar of 0.40 and 0.38 for predicting no change", "work of separation": "an error in a change of 1.04 J/m², against a bar of 0.45 and 0.54 for predicting no change"}}, "known_limit": "Against measurements of liquid metals on crystals with a gap, this method's works of separation did worse than predicting no change. They are those of ideal, clean faces, and can be many times the measured ones, above all on diamond, SiC and nitrides.", "warnings": ["Nothing tests how far the two crystals would react in time, or whether this interface could be grown. Other faces, endings or oxygen contents can give very different values."], "substrate": {"formula": "BN", "space_group": "P6_3/mmc", "lattice_lengths_A": [2.502, 2.502, 6.471], "face": "(0001)", "cells_in_the_ending": 1, "outer_planes_before_relaxing": "BN, BN at 3.2 Å", "on_the_relaxed_bare_face": "each element's outermost atom lies at a depth of 0.0 Å for B and 0.0 Å for N", "hse06_gap_eV": 5.52, "r2scan_rvv10_gap_without_spin_orbit_coupling_eV": 4.72, "spin_orbit_coupling_included": false, "bare_ionisation_energy_eV": 6.59, "bare_electron_affinity_eV": 1.07}, "film": {"formula": "TiN", "space_group": "Fm-3m", "lattice_lengths_A": [4.233, 4.233, 4.233], "face": "(100)", "cells_in_the_ending": 1, "outer_planes_before_relaxing": "TiN, TiN at 2.1 Å", "on_the_relaxed_bare_face": "each element's outermost atom lies at a depth of 0.0 Å for N and 0.2 Å for Ti", "note": "The lattice lengths are the unstrained crystal's, and the bare levels the strained film's.", "bare_work_function_eV": 2.86}, "fit": "3 cells of TiN(100) on 5 of BN(0001), with [001] along [1-100], in 27.1 Å² and 96 atoms; the film is strained by +2.4% and −1.5% in the plane and +0.1% along its normal", "values": {"electron_barrier_eV": 1.4, "hole_barrier_eV": 4.12, "work_of_separation_J_per_m2": 0.47, "shortest_distance_across_A": 3.3, "interface_dipole_eV": 0.39}, "standard_errors": {}, "definitions": {"electron_barrier_eV": "The substrate's conduction edge less the Fermi level.", "hole_barrier_eV": "The Fermi level less the substrate's valence edge.", "work_of_separation_J_per_m2": "The energy to part the interface into two relaxed slabs, with the film still strained.", "shortest_distance_across_A": "The shortest distance between an atom of the substrate and one of the film.", "interface_dipole_eV": "How far joining raises the film's levels against the substrate's, from where a common vacuum level puts them."}, "search": ["the learned potential PET-MAD, with D3's dispersion, relaxed 32 placings, and has a work of separation of 0.33 J/m² for this one", "BN ends, before relaxing and in one cell of its face, in BN, BN at 3.2 Å", "TiN ends, before relaxing and in one cell of its face, in TiN, TiN at 2.1 Å"], "other_endings": [], "bonding": "shortest distance across 3.30 Å (N–N, the film's atom first); contacts within 1.17 times their covalent radii and 0.7 Å of both atoms' shortest: none", "structure": {"cell_A": [[0.0, 4.334, 0.0], [-6.256, -2.167, 0.0], [0.0, 0.0, 44.8]], "symbols": "B N B N B N B N B N B N B N B N B N B N B N B N B N B N B N B N B N B N B N B N B N B N B N B N B N B N B N B N B N B N Ti N Ti N Ti N Ti N Ti N Ti N Ti N Ti N Ti N Ti N Ti N Ti N Ti N Ti N Ti N Ti N Ti N Ti N", "substrate_atoms": 60, "positions_from_the_learned_potential_A": [[-4.99, 1.44, 6.87], [-3.74, 0.72, 6.87], [-3.76, 0.71, 10.19], [-5.01, 1.44, 10.19], [-5.0, 1.44, 13.56], [-3.75, 0.72, 13.56], [-3.75, 0.72, 16.8], [-5.0, 1.44, 16.8], [-5.0, 1.45, 20.15], [-3.75, 0.72, 20.15], [-3.76, 0.73, 23.4], [-5.01, 1.45, 23.39], [-2.49, 1.44, 6.87], [-1.23, 0.72, 6.87], [-1.26, 0.71, 10.19], [-2.51, 1.44, 10.19], [-2.5, 1.44, 13.56], [-1.25, 0.72, 13.56], [-1.25, 0.72, 16.8], [-2.5, 1.44, 16.8], [-2.5, 1.45, 20.15], [-1.25, 0.72, 20.15], [-1.26, 0.73, 23.38], [-2.51, 1.45, 23.42], [-3.74, -0.72, 6.87], [-2.49, 2.89, 6.87], [-2.51, 2.88, 10.19], [-3.76, -0.73, 10.19], [-3.75, -0.72, 13.56], [-2.5, 2.89, 13.56], [-2.5, 2.89, 16.8], [-3.75, -0.72, 16.8], [-3.75, -0.72, 20.15], [-2.5, 2.89, 20.15], [-2.51, 2.9, 23.4], [-3.76, -0.72, 23.41], [-6.24, -0.72, 6.87], [-4.99, -1.44, 6.87], [-5.01, -1.45, 10.19], [-0.01, 1.44, 10.19], [0.0, 1.44, 13.56], [-5.0, -1.44, 13.56], [-5.0, -1.44, 16.8], [0.0, 1.44, 16.8], [-6.25, -0.72, 20.15], [-5.0, -1.44, 20.15], [-5.01, -1.44, 23.38], [-0.01, 1.45, 23.36], [-1.23, 3.61, 6.87], [-6.24, 0.72, 6.87], [-0.01, 2.88, 10.19], [-1.26, 3.6, 10.19], [-1.25, 3.61, 13.56], [0.0, 2.89, 13.56], [0.0, 2.89, 16.8], [-1.25, 3.61, 16.8], [-1.25, 3.61, 20.15], [-6.25, 0.72, 20.15], [-0.01, 2.89, 23.37], [-1.26, 3.62, 23.39], [-2.1, -0.4, 37.75], [-2.1, 1.77, 37.93], [-2.1, 1.76, 35.76], [-2.1, -0.4, 35.78], [-2.1, -0.4, 33.68], [-2.1, 1.76, 33.65], [-2.1, 1.76, 31.53], [-2.1, -0.4, 31.57], [-2.1, -0.41, 29.46], [-2.1, 1.76, 29.44], [-2.1, 1.76, 27.46], [-2.1, -0.4, 27.28], [-0.01, 1.76, 37.75], [-0.01, 3.93, 37.93], [-0.01, 3.93, 35.76], [-0.01, 1.76, 35.78], [-0.01, 1.77, 33.68], [-0.01, 3.93, 33.65], [-0.01, 3.93, 31.53], [-0.01, 1.76, 31.57], [-0.01, 1.76, 29.46], [-0.01, 3.93, 29.43], [-0.01, 3.93, 27.45], [-0.01, 1.76, 27.28], [-4.18, 1.76, 37.75], [-4.18, -0.4, 37.93], [-4.18, -0.4, 35.76], [-4.18, 1.76, 35.78], [-4.18, 1.77, 33.68], [-4.18, -0.4, 33.65], [-4.18, -0.4, 31.53], [-4.18, 1.76, 31.57], [-4.19, 1.76, 29.46], [-4.18, -0.41, 29.44], [-4.18, -0.41, 27.46], [-4.18, 1.76, 27.28]], "relaxed_positions_A": [[-4.99, 1.44, 6.87], [-3.74, 0.72, 6.87], [-3.76, 0.71, 10.19], [-5.01, 1.44, 10.19], [-5.0, 1.44, 13.56], [-3.75, 0.72, 13.56], [-3.75, 0.72, 16.8], [-5.0, 1.44, 16.8], [-5.0, 1.46, 20.21], [-3.75, 0.74, 20.21], [-3.76, 0.83, 23.69], [-5.01, 1.54, 23.61], [-2.49, 1.44, 6.87], [-1.23, 0.72, 6.87], [-1.26, 0.71, 10.19], [-2.51, 1.44, 10.19], [-2.5, 1.44, 13.56], [-1.25, 0.72, 13.56], [-1.25, 0.72, 16.8], [-2.5, 1.44, 16.8], [-2.5, 1.46, 20.21], [-1.25, 0.74, 20.21], [-1.25, 0.82, 23.63], [-2.5, 1.55, 23.71], [-3.74, -0.72, 6.87], [-2.49, 2.89, 6.87], [-2.51, 2.88, 10.19], [-3.76, -0.73, 10.19], [-3.75, -0.72, 13.56], [-2.5, 2.89, 13.56], [-2.5, 2.89, 16.8], [-3.75, -0.72, 16.8], [-3.75, -0.7, 20.21], [-2.5, 2.91, 20.21], [-2.5, 2.99, 23.69], [-3.76, -0.62, 23.71], [-6.24, -0.72, 6.87], [-4.99, -1.44, 6.87], [-5.01, -1.45, 10.19], [-0.01, 1.44, 10.19], [0.0, 1.44, 13.56], [-5.0, -1.44, 13.56], [-5.0, -1.44, 16.8], [0.0, 1.44, 16.8], [-6.26, -0.7, 20.21], [-5.0, -1.43, 20.21], [-5.01, -1.34, 23.62], [-0.0, 1.54, 23.56], [-1.23, 3.61, 6.87], [-6.24, 0.72, 6.87], [-0.01, 2.88, 10.19], [-1.26, 3.6, 10.19], [-1.25, 3.61, 13.56], [0.0, 2.89, 13.56], [0.0, 2.89, 16.8], [-1.25, 3.61, 16.8], [-1.25, 3.63, 20.21], [-6.26, 0.74, 20.21], [-0.0, 2.99, 23.58], [-1.25, 3.71, 23.61], [-2.1, -0.47, 37.3], [-2.1, 1.7, 37.48], [-2.1, 1.7, 35.3], [-2.1, -0.47, 35.32], [-2.1, -0.46, 33.22], [-2.1, 1.7, 33.19], [-2.1, 1.7, 31.08], [-2.1, -0.46, 31.13], [-2.1, -0.47, 29.02], [-2.1, 1.7, 28.98], [-2.1, 1.69, 27.0], [-2.1, -0.47, 26.85], [-0.01, 1.7, 37.3], [-0.01, 3.87, 37.48], [-0.02, 3.87, 35.3], [-0.01, 1.7, 35.32], [-0.01, 1.7, 33.22], [-0.01, 3.87, 33.19], [-0.01, 3.87, 31.08], [-0.01, 1.7, 31.13], [-0.01, 1.7, 29.02], [-0.01, 3.87, 28.98], [-0.01, 3.86, 27.01], [-0.01, 1.7, 26.85], [-4.18, 1.7, 37.3], [-4.18, -0.46, 37.48], [-4.19, -0.47, 35.3], [-4.18, 1.7, 35.32], [-4.19, 1.7, 33.22], [-4.18, -0.46, 33.19], [-4.18, -0.46, 31.08], [-4.18, 1.7, 31.13], [-4.18, 1.7, 29.02], [-4.19, -0.47, 28.98], [-4.18, -0.47, 27.0], [-4.18, 1.7, 26.85]], "largest_force_eV_per_A": 0.02}, "run_times": ["structure search with the learned potential PET-MAD and D3 (96 atoms): 277 s on 16 vCPUs (AMD EPYC).", "r²SCAN+rVV10 potentials and edges of a bulk crystal in our DFT code (4 atoms): 3 s on 16 vCPUs (AMD EPYC).", "HSE06 band edges of a bulk crystal in our DFT code (4 atoms): 4 s on 16 vCPUs (AMD EPYC).", "r²SCAN+rVV10 relaxation of a slab in our DFT code, 3 runs (36 to 96 atoms): 27 to 382 s each on 16 vCPUs (AMD EPYC).", "r²SCAN+rVV10 single point of a slab in our DFT code, 3 runs (36 to 96 atoms): 27 to 90 s each on 16 vCPUs (AMD EPYC)."]}